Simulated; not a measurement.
{"title": "Diffusion of Cd through NbSi₂, as an interstitial", "series": ["Cd in silicides, between the sites", "Guests in NbSi₂, between the sites"], "method": "Plane-wave PAW DFT in our DFT code, in a neutral periodic cell of the ideal crystal, of fixed size, at 0 K, with no zero-point energy or spin–orbit coupling. The learned potential PET-OMat-S 1.0 proposed starting structures, and gives none of the values. r²SCAN relaxed them with quicker settings: a 2×2×2 k-mesh, a smearing of 0.2 eV, coarser grids, larger cores for a host's late metals, and plane waves that fade out around 390 eV. r²SCAN's energies are single points at those structures, on a 5×5×5 mesh (interpolated from a coarser one) with that cutoff at 390 eV and a search for lower electronic and magnetic states, and are extrapolated from a smearing of 0.1 eV to none. PBEsol, RPBE and optB86b-vdW gave single points on the coarse mesh, with spin only where r²SCAN has moments and with those structures stretched to each one's own lattice, and take r²SCAN's correction for the mesh.", "search": "The potential found 16 forms and tried 91 paths between them. r²SCAN then made 18 relaxations, screened the saddles that could matter by single points, and made 14 climbing-image elastic bands, from bent starts. No saddle's vibrations were calculated. The search lets the guest push out a host atom that stays near, but adds no other defect to the ideal crystal. This is diffusion through the perfect lattice, while in a real film grain boundaries are often much faster.", "definitions": "The migration barrier is the highest saddle of the lowest path found on which the guest can travel without end, over the defect's lowest form. The highest saddle over the guest's own element is the solution energy plus the barrier. The guest comes from hexagonal close-packed Cd. A relaxation volume is by how much the defect would swell the crystal at a fixed shape (which the bulk modulus also assumes), and directions are on the conventional cell's three axes.", "known_errors": "Interstitials' barriers in compounds haven't been checked against measurements. In tests, a final mesh 1.6 times as dense moved 9 barriers by 0.01 eV on average (0.4% of their size, and 0.03 eV at most), and 21 vacancies' formation energies by 0.03 eV on average (1.4% of their size, and 0.13 eV at most). Cells of twice the size moved 14 barriers by 0.09 eV on average (3.0% of their size, and 0.39 eV at most), and 12 vacancies' formation energies by 0.07 eV on average (2.3% of their size, and 0.29 eV at most). VASP in our DFT code's place moved 7 barriers by 0.01 eV on average (0.3% of their size, and 0.02 eV at most), and 4 vacancies' formation energies by 0.01 eV on average (0.3% of their size, and 0.02 eV at most). The search can miss a lower path or form. Of 53 routes that a test searched again, twice as hard and with other potentials, 4 ended with a saddle or a resting form over 0.1 eV lower, and 2 with one that much higher, by up to 23% of the barrier. ", "host": {"name": "NbSi₂", "structure": "CrSi₂ type", "space_group": "P6_222 (180)", "r²SCAN lattice constants, Å": [4.795, 4.795, 6.582], "r²SCAN bulk modulus, GPa": 185, "supercell": "162 sites, at least 13.16 Å from their images", "formation energy, eV per atom": {"r²SCAN": -0.54, "PBEsol": -0.66, "RPBE": -0.53, "optB86b-vdW": -0.53}, "r²SCAN mean Bader charges, e": {"Nb": 0.9, "Si": -0.45}, "r²SCAN chemical potentials, in eV from the pure elements'": {"Nb-rich": {"Nb": 0.0, "Si": -0.8}, "Si-rich": {"Nb": -1.61, "Si": 0.0}}}, "values": {"migration barrier, eV": {"r²SCAN": 1.23, "PBEsol": 1.1, "RPBE": 1.12, "optB86b-vdW": 1.12}, "solution energy, eV": {"r²SCAN": 5.3, "PBEsol": 5.34, "RPBE": 5.32, "optB86b-vdW": 5.15}, "highest saddle over the guest's own element, eV": {"r²SCAN": 6.52, "PBEsol": 6.44, "RPBE": 6.45, "optB86b-vdW": 6.28}, "directions": "That barrier is for travel along [0 0 1] or any equivalent.", "migration barrier in all three dimensions, eV": {"r²SCAN": 1.26, "PBEsol": 1.13, "RPBE": 1.2, "optB86b-vdW": 1.19}, "agreement": "r²SCAN, PBEsol, RPBE and optB86b-vdW put the migration barrier from 1.10 to 1.23 eV, a spread of 11% of r²SCAN's value."}, "rates": {"about": "Each is log₁₀ of a rate in s⁻¹, as ν exp(−E/kT) with that functional's energy. ν is 3 THz, the frequency in a sine-shaped well of the limiting hop's r²SCAN height, length and mass. That leaves out the entropy and the number of equivalent hops, which can add two or more decades, and an error of 0.1 eV is 0.75 decades at 400 °C.", "one interstitial's passages over the highest saddle": {"100 °C": {"r²SCAN": -4.1, "PBEsol": -2.4, "RPBE": -2.7, "optB86b-vdW": -2.7}, "400 °C": {"r²SCAN": 3.3, "PBEsol": 4.2, "RPBE": 4.1, "optB86b-vdW": 4.1}, "800 °C": {"r²SCAN": 6.7, "PBEsol": 7.3, "RPBE": 7.2, "optB86b-vdW": 7.2}}}, "the lowest form, in r²SCAN": {"form": "The guest is on a site of Si, 0.06 Å from its centre. An atom of Si (3.6 Å from the guest) lies off the sites, 2.22 Å from an atom of Si.", "guest's nearest atoms' distances, Å": {"Si": [2.53, 2.6, 2.75, 2.78, 2.86, 3.18, 3.25], "Nb": [2.72, 2.74, 2.82, 2.89, 2.89]}, "guest's moment, μB": 0.0, "relaxation volume, Å³": 26.1, "atoms around the guest (x y z from it, Å)": "Si -0.41 1.47 -2.02; Si 1.20 -0.62 2.22; Nb -1.29 0.76 2.27; Nb -0.05 -1.43 -2.33; Si 2.32 1.48 0.05; Si -0.12 -2.77 -0.04; Nb 2.43 -1.43 0.04; Si -2.52 1.35 0.01; Nb -0.02 2.89 0.01; Nb -2.52 -1.41 -0.02; Si 1.14 2.02 2.18; Si -1.24 -2.09 2.16; Si 2.77 0.10 -1.89; Si -2.53 0.02 -2.22"}, "the highest saddle, in r²SCAN": {"on a hop in which": "the guest moves 1.52 Å and an atom of Si moves 1.31 Å", "guest's nearest atoms' distances, Å": {"Si": [2.35, 2.35, 2.42, 2.53], "Nb": [2.62, 2.66, 2.82]}, "guest's moment, μB": 0.0, "relaxation volume, Å³": 26.9, "atoms around the guest (x y z from it, Å)": "Si 1.56 -0.04 -1.76; Si -1.13 1.42 1.50; Si -0.06 -2.24 0.91; Si -1.55 -1.28 -1.53; Nb 2.40 -0.67 0.81; Nb -1.51 1.59 -1.50; Nb -2.63 -0.61 0.79; Nb 1.05 -2.65 -1.44; Si 2.21 2.22 0.75; Si 1.00 -1.23 2.95; Si 1.06 2.89 -1.42; Si -1.33 -0.12 3.16; Nb 1.01 1.50 2.98"}, "path": {"about": "Energies here are r²SCAN's with the quicker settings, over form A, which is the lowest with the final ones. These hops can be repeated without end, and each round advances the guest by 2.19 Å along [0 0 1] on average.", "forms": {"A": {"energy, eV": 0.0, "form": "The guest is on a site of Si, 0.06 Å from its centre. An atom of Si (3.6 Å from the guest) lies off the sites, 2.22 Å from an atom of Si."}, "B": {"energy, eV": 0.11, "form": "The guest is on a site of Si, 0.37 Å from its centre. Empty or shared site: Si (3.5 Å from the guest). An atom of Si (2.3 Å from the guest) lies off the sites, 2.21 Å from an atom of Si. An atom of Si (3.9 Å from the guest) lies off the sites, 2.21 Å from an atom of Si."}, "C": {"energy, eV": 0.28, "form": "The guest is on a site of Si, 0.03 Å from its centre. Empty or shared site: Si (2.6 Å from the guest). An atom of Si (3.3 Å from the guest) lies off the sites, 2.24 Å from an atom of Si. An atom of Si (3.3 Å from the guest) lies off the sites, 2.24 Å from an atom of Si."}, "D": {"energy, eV": 0.33, "form": "The guest is on a site of Si, 0.05 Å from its centre. An atom of Si (3.7 Å from the guest) lies off the sites, 2.21 Å from an atom of Si."}, "E": {"energy, eV": 0.65, "form": "The guest is on a site of Si, 0.4 Å from its centre. An atom of Si (2.3 Å from the guest) lies off the sites, 2.18 Å from an atom of Si."}, "F": {"energy, eV": 0.9, "form": "The guest lies off the sites, 1.71 Å from the nearest. Empty or shared sites: Si (1.7 Å from the guest), Si (1.7 Å from the guest). An atom of Si lies off the sites, 2.33 Å from the guest. An atom of Si lies off the sites, 2.33 Å from the guest."}}, "hops": [{"from": "B", "to": "C", "in which": "an atom of Si moves 1.87 Å", "top, eV": 0.56}, {"from": "C", "to": "D", "in which": "an atom of Si moves 0.72 Å", "top, eV": 0.33}, {"from": "D", "to": "A", "in which": "an atom of Si moves 1.37 Å and an atom of Si moves 1.24 Å", "top, eV": 0.45}, {"from": "A", "to": "E", "in which": "an atom of Si moves 1.36 Å and an atom of Si moves 1.36 Å", "top, eV": 0.75}, {"from": "E", "to": "F", "in which": "the guest moves 1.52 Å and an atom of Si moves 1.31 Å", "top, eV": 1.25}, {"from": "F", "to": "E", "in which": "the guest moves 1.52 Å and an atom of Si moves 1.31 Å", "top, eV": 1.25}, {"from": "E", "to": "A", "in which": "an atom of Si moves 1.36 Å and an atom of Si moves 1.36 Å", "top, eV": 0.75}, {"from": "A", "to": "D", "in which": "an atom of Si moves 1.37 Å and an atom of Si moves 1.24 Å", "top, eV": 0.45}, {"from": "D", "to": "C", "in which": "an atom of Si moves 0.72 Å", "top, eV": 0.33}, {"from": "C", "to": "B", "in which": "an atom of Si moves 1.87 Å", "top, eV": 0.56}]}, "run_times": ["r²SCAN relaxation of the perfect supercell, in our DFT code (162 atoms): 75 s on 16 vCPUs (AMD EPYC).", "r²SCAN single points at the full cutoff, on the fine mesh with a search for lower electronic states, and on the coarse mesh, in our DFT code, 5 runs (162 to 163 atoms): 34 to 38 s each on one H100.", "single points in PBEsol, RPBE, optB86b-vdW, in our DFT code, 2 runs (162 to 163 atoms): 15 to 29 s each on one H100.", "relaxations of a reference crystal or molecule in each functional, in our DFT code, 8 runs (1 to 9 atoms): 5 to 38 s each on 8 vCPUs (AMD EPYC, AMD EPYC 9755, Intel Xeon 6975P-C).", "a search for forms and paths with the learned potential PET-OMat-S 1.0, which only proposes structures, 2 runs (163 atoms): 1,383 to 1,863 s each on 8 vCPUs (AMD EPYC, Intel Xeon).", "a stretch of the search for the lowest path, which is many r²SCAN relaxations and elastic bands, in our DFT code (163 atoms): 366 s on one H100."]}